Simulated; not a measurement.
{"formula": "K2SrOsO6", "space_group": "I4/m", "property": "effective masses", "method": {"name": "r²SCAN without spin–orbit coupling or phonons, as the bare bands' conductivity masses, averaged over each edge's carriers at 300 K", "program": "The DFT code and BoltzTraP2 26.3.1"}, "notes": ["A carrier's mass is the harmonic mean over directions.", "The distance to the next band is the least at one k-point, among the states within 0.1 eV of the edge.", "Spin–orbit coupling on its heavy atoms can change the masses markedly.", "Coordinates of k are in the reciprocal axes of the conventional cell.", "The remaining notes are on the crystal's structure and ground state.", "The gap in r²SCAN is typically 20 to 30% too narrow, by our tests."], "caution": "Some of these results are doubtful; see the notes after them.", "values": {"electron_mass_mₑ": 1.0, "electron_masses_by_direction_mₑ": {"in the ab plane": 1.1, "along c": 0.86}, "electron_density_of_states_mass_mₑ": 2.2, "effective_density_of_conduction_states_at_300_K_per_cm3": 8.4e+19, "conduction_bottom_at": "zone-boundary point k = (0.5, 0.5, 0)", "distance_to_the_next_conduction_band_eV": 0.58, "hole_mass_mₑ": 4.1, "hole_masses_by_direction_mₑ": {"in the ab plane": 5.5, "along c": 2.7}, "hole_density_of_states_mass_mₑ": 13, "effective_density_of_valence_states_at_300_K_per_cm3": 1.2e+21, "valence_top_at": "near k = (0.22, 0.24, 0)", "distance_to_the_next_valence_band_eV": 0.0}, "structure": {"cell": {"a": 6.012, "c": 8.588}, "sites": [["K", "4d", 0, 0.5, 0.25], ["Sr", "2a", 0, 0, 0], ["Os", "2b", 0, 0, 0.5], ["O", "4e", 0, 0, 0.2848], ["O", "8h", 0.2527, 0.3183, 0]], "relaxed_in": "r²SCAN", "starting_structure": "a guess, made by putting other elements into another crystal's structure, and relaxing or resizing it with learned potentials"}, "ground_state": {"method": "r²SCAN", "program": "dft", "energy_above_hull_meV_per_atom": 0, "magnetic_order": "none"}, "notes_on_the_results": {"notes": ["The valence band comes within 0.02 eV of its top at the zone-boundary point k = (0.5, 0.5, 0) too.", "With spin–orbit coupling the valence top is at Γ, so the holes' masses may differ from these."], "on_the_method": {"known_error": "We have no test on bands as narrow as its holes', whose masses depend strongly on the functional, and whose real carriers often hop as small polarons."}}, "run_times": {"this_property": ["r²SCAN single point with band energies, 3 runs (10 atoms, 4×4×4 k-mesh): from 4 s (bands at 1 k-point) to 15 s (bands at 52 k-points) on 4 vCPUs, summing to 29 s.", "r²SCAN single point with band energies, 4 runs (10 atoms, 4×4×4 k-mesh): from 5 s (bands at 282 k-points) to 8 s (bands at 320 k-points) on 16 vCPUs, summing to 24 s.", "BoltzTraP2, band interpolation and Boltzmann transport (10 atoms, 6 bands, 574 irreducible k-points): 38 s on 4 vCPUs (AMD EPYC).", "Together these used 11 vCPU-minutes."]}}